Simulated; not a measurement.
{"formula": "Ti3Nb3Si4", "space_group": "Amm2", "property": "plasma frequency and Fermi velocity", "method": {"name": "r²SCAN", "program": "The DFT code and BoltzTraP2 26.3.1", "known_error": "In our tests on 28 metals, its plasma frequencies missed the measured ones by 13% in the median and were mostly too high, most of all in the magnets Fe and FeSn, at 1.7 and 2.6 times the measured."}, "notes": ["BoltzTraP2 interpolated the bands from 545 irreducible k-points. The sums over the Fermi surface are at 300 K, without spin–orbit coupling. The plasma frequency is Drude's, unscreened. All electrons are taken to have one mean free path λ, which isn't calculated. Correlations that make electrons heavier are left out."], "structure": {"cell": {"a": 3.473, "b": 9.448, "c": 9.406}, "sites": [["Ti", "2a", 0, 0, 0], ["Ti", "4e", 0.5, 0.2499, 0.4203], ["Nb", "2a", 0, 0, 0.3428], ["Nb", "4d", 0, 0.1717, 0.6707], ["Si", "2b", 0.5, 0, 0.5448], ["Si", "2b", 0.5, 0, 0.8015], ["Si", "4e", 0.5, 0.1258, 0.1681]], "relaxed_in": "r²SCAN", "starting_structure": "a guess, made by putting other elements into another crystal's structure, and relaxing or resizing it with learned potentials"}, "values": {"plasma_frequency_eV": 2.81, "rms_fermi_velocity_1e5_m_per_s": 3.85, "resistivity_times_mean_free_path_1e-16_ohm_m2": 25.1, "lowest_plasma_frequency_eV": 2.28, "highest_plasma_frequency_eV": 3.62, "resistivity_times_mean_free_path_along_best_axis_1e-16_ohm_m2": 15.6, "resistivity_times_mean_free_path_along_worst_axis_1e-16_ohm_m2": 36.7}, "ground_state": {"method": "r²SCAN", "program": "dft", "energy_above_hull_meV_per_atom": 0, "magnetic_order": "none"}, "notes_on_the_results": {"notes": ["The plasma frequency is 3.62 eV along a, 2.32 along c and 2.28 along b, with a root mean square of 2.81. On their own k-mesh, these sums have 0.32 states per eV and atom at the Fermi level.", "The resistivity times λ is 15.6 × 10⁻¹⁶ Ω m² along a, 35.7 along c and 36.7 along b, with a harmonic mean of 25.1."]}, "run_times": {"this_property": ["r²SCAN single point with band energies (10 atoms, 288 k-points, bands at 90 k-points): 28 s on 4 vCPUs (AMD EPYC).", "r²SCAN single point with band energies, 4 runs (10 atoms, 288 k-points): from 13 s (bands at 217 k-points) to 20 s (bands at 545 k-points) on 16 vCPUs (AMD EPYC), summing to 66 s.", "BoltzTraP2, band interpolation and Boltzmann transport, 3 runs (10 atoms): from 2 s (9 bands, 217 irreducible k-points) to 4 s (9 bands, 545 irreducible k-points) on 4 vCPUs (AMD EPYC), summing to 9 s.", "Together these used 20 vCPU-minutes."]}}